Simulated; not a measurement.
{"material": "Fd-3m MgAl₂O₄(100) on Amm2 BaTiO₃(100)", "family": "junctions of semiconductors and insulators", "design": {"substrate": "BaTiO3 Amm2", "film": "MgAl2O4", "fit": 1}, "method": "One abrupt interface between two stoichiometric slabs in vacuum, at 0 K, with the film strained to the substrate. Indices are on the axes of each space group's standard setting. Each crystal was relaxed beforehand in r²SCAN+rVV10 in VASP. The learned potential PET-MAD ranked its faces and endings, and with D3 chose the arrangement, and but for magnetic metals and some other magnets set the film's thinning and inner displacements and each slab's far face, which DFT holds as they are. r²SCAN+rVV10 in our DFT code (PAW, 480 eV, dipole correction) relaxed up to 6 Å on each side of the interface, and the same atoms of each slab alone, for up to three pairs of endings. The values are those of the pair with the highest work of separation less the cost of its two cuts, which is the potential's less what the bare slabs gain in DFT. That pair's bare film is then compared, by its shape, with a table, made once beforehand, of the substrates that this library's calculations relaxed for the same cut of its face. Here the most like of them lies clearly above the lowest in a cell that tiles this one, of those with no more paired anions. So the film is also started from that lowest slab, strained to fit, and relaxed and run in the same way as the search's. It ends 0.82 J/m² lower, so the work of separation, the film's bare levels and the dipole are that film's. The field that carries the film's band edges to the interface in the joined cell is still fitted with the search's own film. Band edges are those of the unstrained bulk crystals in HSE06, plus any spin–orbit shift, lined up by the atoms' potentials in each slab's middle, and followed to the interface along any field there. The spin–orbit shifts of BaTiO₃ are from r²SCAN in VASP.", "check_against_measurements": {"summary": "The valence offsets were compared with published measurements on 103 pairs, whatever face was measured, and the conduction offsets on 40, many of them derived from measured gaps. They were 0.91 and 0.93 eV off (root mean square). Half of the valence offsets were within 0.38 eV, but 19 missed by over 1 eV, and the worst by 3.9 eV. Sorted afterwards, those with a face that is said to be made neutral by a partly filled plane, or with a warning of a field, did no better than predicting no change, and those with a gap of over 6 eV were about 1.2 eV off. The work and the dipole are unchecked. About a fifth of the library was added after this comparison: most of its magnets, ordered alloys and semimetals, every crystal of over 24 atoms, and those with Pr, Nd or a noble gas.", "properties": {"valence offset": {"bar": "missed, with a mean error in a change of 0.92 eV, against a bar of 0.35 and 1.76 for predicting no change", "least_change_taken_as_resolved": "0.95 eV"}, "conduction offset": {"bar": "missed, with a mean error in a change of 0.70 eV, against a bar of 0.35 and 1.42 for predicting no change", "least_change_taken_as_resolved": "0.95 eV"}}}, "known_limit": "Our DFT code often warns that a k-mesh, which is shifted off Γ, lacks the crystal's symmetry. For 107 bulk crystals with that warning, the HSE06 gaps were within 0.1 eV of VASP's. Its effect on the slabs is untested.", "warnings": ["Nothing tests how far the two crystals would react in time, or whether this interface could be grown. Other faces, endings or oxygen contents can give very different values."], "caution": "Some of these results are doubtful; see the notes after them.", "substrate": {"formula": "BaTiO3", "space_group": "Amm2", "lattice_lengths_A": [3.972, 5.668, 5.683], "face": "(100)", "cells_in_the_ending": 1, "outer_planes_before_relaxing": "TiO₂, BaO at 2.0 Å", "on_the_relaxed_bare_face": "each element's outermost atom lies at a depth of 0.0 Å for O, 0.1 Å for Ti and 1.9 Å for Ba", "hse06_gap_eV": 3.52, "r2scan_rvv10_gap_without_spin_orbit_coupling_eV": 2.44, "spin_orbit_coupling_included": true, "bare_ionisation_energy_eV": 7.51, "bare_electron_affinity_eV": 4.0}, "film": {"formula": "MgAl2O4", "space_group": "Fd-3m", "lattice_lengths_A": [8.062, 8.062, 8.062], "face": "(100)", "cells_in_the_ending": 1, "outer_planes_before_relaxing": "AlO₂, Mg at 1.1 Å, Al₂O₄ at 2.1 Å (the cut goes through a plane of Al₂O₄, and leaves it partly filled, with AlO₂)", "on_the_relaxed_bare_face": "each element's outermost atom lies at a depth of 0.0 Å for O, 1.0 Å for Al and 1.2 Å for Mg", "note": "The lattice lengths are the unstrained crystal's, and the bare levels the strained film's.", "hse06_gap_eV": 7.27, "r2scan_rvv10_gap_without_spin_orbit_coupling_eV": 6.22, "spin_orbit_coupling_included": false, "bare_ionisation_energy_eV": 9.0, "bare_electron_affinity_eV": 1.73}, "fit": "1 cell of MgAl₂O₄(100) on 2 of BaTiO₃(100), with [01-1] along [010], in 32.2 Å² and 113 atoms; the film is strained by −0.3% and −0.6% in the plane and +0.5% along its normal", "values": {"valence_offset_eV": null, "conduction_offset_eV": null, "work_of_separation_J_per_m2": null, "shortest_distance_across_A": null, "interface_dipole_eV": null, "alignment": null}, "standard_errors": {}, "definitions": {"valence_offset_eV": "The film's valence edge less the substrate's.", "conduction_offset_eV": "The film's conduction edge less the substrate's.", "work_of_separation_J_per_m2": "The energy to part the interface into two relaxed slabs, with the film still strained.", "shortest_distance_across_A": "The shortest distance between an atom of the substrate and one of the film.", "interface_dipole_eV": "How far joining raises the film's levels against the substrate's, from where a common vacuum level puts them."}, "search": ["BaTiO₃ ends, before relaxing and in one cell of its face, in TiO₂, BaO at 2.0 Å", "MgAl₂O₄ ends, before relaxing and in one cell of its face, in AlO₂, Mg at 1.1 Å, Al₂O₄ at 2.1 Å (the cut goes through a plane of Al₂O₄, and leaves it partly filled, with AlO₂)"], "other_endings": null, "bonding": null, "structure": {"cell_A": [[-4.003, 4.013, 0.0], [-4.024, -4.013, 0.0], [0.0, 0.0, 51.84]], "symbols": "Ba O Ti O O Ba O Ti O O Ba O Ti O O Ba O Ti O O Ba O Ti O O Ba O Ti O O Ba O Ti O O Ba O Ti O O Ba O Ti O O Ba O Ti O O O Al O Mg O O Al Al O O Mg O O Al Al O O Mg O O Al Al O O Mg O O Al Al O O Mg O O Al Al O O Mg O O Al Al O O Mg O O Al Al O O Mg O O Al Al O O Mg O Al O", "substrate_atoms": 50, "positions_from_the_learned_potential_A": [[-4.01, -0.0, 6.84], [-5.97, -1.95, 6.79], [-2.03, 1.97, 8.68], [-1.97, 0.07, 8.7], [-3.94, 2.05, 8.7], [-4.01, 0.0, 10.73], [-5.97, -1.95, 10.73], [-2.04, 1.97, 12.7], [-1.96, 0.08, 12.7], [-3.93, 2.06, 12.7], [-4.01, 0.01, 14.68], [-5.97, -1.95, 14.68], [-2.04, 1.97, 16.67], [-1.96, 0.08, 16.67], [-3.93, 2.06, 16.67], [-4.01, 0.01, 18.65], [-5.97, -1.95, 18.65], [-2.05, 1.95, 20.63], [-1.95, 0.1, 20.65], [-3.91, 2.06, 20.65], [-4.0, 0.03, 22.67], [-5.95, -1.91, 22.62], [-5.88, -2.12, 24.56], [-1.99, 0.14, 24.46], [-3.94, 2.14, 24.64], [-8.02, -0.0, 6.84], [-1.96, -1.95, 6.79], [-6.04, 1.97, 8.68], [-5.98, 0.07, 8.7], [-3.95, -1.97, 8.7], [-8.02, 0.0, 10.73], [-1.96, -1.95, 10.73], [-6.06, 1.97, 12.7], [-5.97, 0.08, 12.7], [-3.94, -1.96, 12.7], [-8.02, 0.01, 14.68], [-5.96, 2.06, 14.68], [-6.06, 1.97, 16.67], [-5.97, 0.08, 16.67], [-3.94, -1.96, 16.67], [-8.02, 0.01, 18.65], [-5.96, 2.06, 18.65], [-2.08, -2.07, 20.64], [-5.97, 0.1, 20.62], [-3.93, -1.95, 20.63], [-3.98, 3.96, 22.64], [-1.98, -1.97, 22.62], [-6.12, 1.89, 24.58], [-6.0, 0.12, 24.62], [-3.99, -1.94, 24.67], [-2.01, 1.0, 45.05], [-5.62, -1.55, 44.41], [-4.96, 0.01, 44.49], [-2.97, -0.1, 43.87], [-3.62, -3.5, 42.8], [-6.02, -1.35, 42.67], [-5.76, 0.67, 42.76], [-3.85, 2.76, 42.43], [-3.89, 0.86, 42.41], [-1.72, -1.4, 42.69], [-4.79, -2.46, 41.62], [-4.02, 2.63, 40.62], [-5.76, 0.8, 40.74], [-1.91, -1.34, 40.59], [-3.87, 0.68, 40.57], [-3.78, -1.24, 40.48], [-1.97, 0.56, 40.46], [-6.85, -0.3, 39.57], [-3.78, 0.56, 38.67], [-1.98, -1.24, 38.67], [-1.87, 0.66, 38.56], [-3.88, -1.34, 38.56], [-3.99, -3.24, 38.44], [-5.79, -1.45, 38.45], [-4.88, 1.67, 37.54], [-3.99, -1.45, 36.65], [-1.76, 0.76, 36.65], [-5.89, -1.34, 36.53], [-3.89, -3.35, 36.53], [-3.77, 2.77, 36.42], [-5.99, 0.56, 36.42], [-2.88, -0.34, 35.52], [-3.79, -3.46, 34.62], [-5.99, -1.24, 34.62], [-5.88, 0.66, 34.51], [-3.87, 2.67, 34.51], [-3.98, 0.77, 34.39], [-1.77, -1.45, 34.39], [-4.89, -2.35, 33.49], [-3.98, 2.57, 32.6], [-5.78, 0.76, 32.6], [-1.88, -1.34, 32.48], [-3.88, 0.66, 32.48], [-3.78, -1.24, 32.37], [-1.98, 0.56, 32.37], [-6.84, -0.38, 31.48], [-3.78, 0.56, 30.55], [-1.98, -1.25, 30.57], [-1.86, 0.65, 30.48], [-3.89, -1.32, 30.46], [-3.95, -3.23, 30.42], [-5.77, -1.48, 30.32], [-4.94, 1.63, 29.37], [-3.95, -1.5, 28.42], [-1.68, 0.68, 28.63], [-5.87, -1.43, 28.32], [-3.78, -3.38, 28.62], [-3.84, 2.82, 28.22], [-6.02, 0.39, 28.35], [-2.72, -0.31, 27.32], [-2.29, 1.89, 26.57], [-3.98, 2.43, 26.39], [-1.71, -1.62, 26.42]], "relaxed_positions_A": [[-4.01, -0.0, 6.84], [-5.97, -1.95, 6.79], [-2.03, 1.97, 8.68], [-1.97, 0.07, 8.7], [-3.94, 2.05, 8.7], [-4.01, 0.0, 10.73], [-5.97, -1.95, 10.73], [-2.04, 1.97, 12.7], [-1.96, 0.08, 12.7], [-3.93, 2.06, 12.7], [-4.01, 0.01, 14.68], [-5.97, -1.95, 14.68], [-2.04, 1.97, 16.67], [-1.96, 0.08, 16.67], [-3.93, 2.06, 16.67], [-4.01, 0.01, 18.65], [-5.97, -1.95, 18.65], [-2.04, 1.95, 20.63], [-1.95, 0.09, 20.64], [-3.91, 2.06, 20.65], [-4.0, 0.04, 22.66], [-5.95, -1.91, 22.62], [-5.88, -2.11, 24.56], [-1.99, 0.14, 24.48], [-3.94, 2.16, 24.64], [-8.02, -0.0, 6.84], [-1.96, -1.95, 6.79], [-6.04, 1.97, 8.68], [-5.98, 0.07, 8.7], [-3.95, -1.97, 8.7], [-8.02, 0.0, 10.73], [-1.96, -1.95, 10.73], [-6.06, 1.97, 12.7], [-5.97, 0.08, 12.7], [-3.94, -1.96, 12.7], [-8.02, 0.01, 14.68], [-5.96, 2.06, 14.68], [-6.06, 1.97, 16.67], [-5.97, 0.08, 16.67], [-3.94, -1.96, 16.67], [-8.02, 0.01, 18.65], [-5.96, 2.06, 18.65], [-2.07, -2.06, 20.64], [-5.97, 0.09, 20.62], [-3.93, -1.95, 20.64], [-3.98, 3.97, 22.64], [-1.98, -1.97, 22.62], [-6.1, 1.89, 24.58], [-5.99, 0.12, 24.62], [-3.99, -1.93, 24.66], [-2.03, 0.99, 45.07], [-5.64, -1.56, 44.43], [-4.98, -0.0, 44.51], [-2.99, -0.11, 43.89], [-3.64, -3.51, 42.82], [-6.05, -1.36, 42.69], [-5.78, 0.66, 42.78], [-3.88, 2.75, 42.45], [-3.91, 0.85, 42.43], [-1.75, -1.41, 42.71], [-4.81, -2.47, 41.64], [-4.04, 2.62, 40.64], [-5.79, 0.79, 40.76], [-1.93, -1.35, 40.61], [-3.9, 0.67, 40.59], [-3.8, -1.25, 40.5], [-1.99, 0.55, 40.48], [-6.87, -0.31, 39.58], [-3.8, 0.55, 38.69], [-2.0, -1.25, 38.69], [-1.89, 0.65, 38.58], [-3.91, -1.35, 38.58], [-4.01, -3.25, 38.46], [-5.81, -1.46, 38.46], [-4.9, 1.66, 37.56], [-4.01, -1.46, 36.67], [-1.79, 0.76, 36.67], [-5.91, -1.35, 36.55], [-3.91, -3.36, 36.55], [-3.79, 2.76, 36.44], [-6.01, 0.55, 36.44], [-2.9, -0.35, 35.54], [-3.81, -3.47, 34.64], [-6.02, -1.25, 34.64], [-5.91, 0.65, 34.53], [-3.9, 2.66, 34.53], [-4.0, 0.76, 34.41], [-1.8, -1.46, 34.41], [-4.91, -2.36, 33.51], [-4.0, 2.56, 32.61], [-5.8, 0.76, 32.61], [-1.9, -1.35, 32.5], [-3.9, 0.65, 32.5], [-3.8, -1.25, 32.38], [-2.0, 0.55, 32.38], [-6.87, -0.39, 31.5], [-3.8, 0.55, 30.56], [-2.0, -1.26, 30.59], [-1.89, 0.64, 30.49], [-3.91, -1.33, 30.47], [-3.98, -3.24, 30.44], [-5.79, -1.5, 30.33], [-4.96, 1.62, 29.37], [-3.96, -1.51, 28.45], [-1.71, 0.66, 28.63], [-5.88, -1.44, 28.33], [-3.8, -3.4, 28.63], [-3.85, 2.8, 28.22], [-6.04, 0.38, 28.37], [-2.74, -0.33, 27.3], [-2.29, 1.92, 26.57], [-3.98, 2.44, 26.39], [-1.71, -1.63, 26.42]], "largest_force_eV_per_A": 0.037}, "notes_on_the_results": {"warnings": ["MgAl₂O₄'s bare levels, and so the dipole, are those of its partly filled plane, and may be far from a real surface's. So may the line-up, where the crystals hardly bond.", "Alone, the slab of MgAl₂O₄ has rearranged, moving an atom of O by 2.8 Å. Its bare levels are that slab's, and the work is measured against it.", "The joined cell is the search's own, and wasn't started again from the lower bare film, so it may not be the lowest. A lower one would have a higher work, and could have another line-up and dipole.", "The comparison with measurements had each search's own bare slabs and joined cell, so it doesn't test a work that is found this way."], "why_null": "Values of valence_offset_eV, conduction_offset_eV, work_of_separation_J_per_m2, shortest_distance_across_A, interface_dipole_eV, alignment, other_endings and bonding that aren't known to be sound are left out."}, "run_times": ["structure search with the learned potential PET-MAD and D3 (113 atoms): 381 s on 16 vCPUs (AMD EPYC).", "r²SCAN+rVV10 potentials and edges of a bulk crystal in our DFT code, 2 runs (5 to 14 atoms): 4 to 17 s each on 16 vCPUs (AMD EPYC, Intel Xeon).", "HSE06 band edges of a bulk crystal in our DFT code, 2 runs (5 to 14 atoms): 11 to 19 s each on 16 vCPUs (Intel Xeon).", "r²SCAN+rVV10 relaxation of a slab in our DFT code, 5 runs (50 to 113 atoms): 48 to 369 s each on 16 vCPUs (AMD EPYC, Intel Xeon).", "r²SCAN+rVV10 single point of a slab in our DFT code, 5 runs (50 to 113 atoms): 16 to 98 s each on 16 vCPUs (AMD EPYC, Intel Xeon).", "r²SCAN+rVV10 relaxation of the film that starts from the table's slab in our DFT code (63 atoms): 63 s on 16 vCPUs (Intel Xeon).", "r²SCAN+rVV10 single point of the film that starts from the table's slab in our DFT code (63 atoms): 20 s on 16 vCPUs (Intel Xeon).", "HSE06 band edges of BaTiO₃, at listed points and over the zone, in our DFT code (5 atoms): 12 s on 16 vCPUs (Intel Xeon).", "HSE06 band edges of MgAl₂O₄, at listed points and over the zone, in our DFT code (14 atoms): 17 s on 16 vCPUs (AMD EPYC)."]}